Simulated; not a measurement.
{"property": "local vibrational modes of a defect", "host": "silicon", "formula": "Si", "defect": "Se on a site of Si paired with an interstitial O", "symbol": "Se_Si–O_i", "charge": "0", "space_group_of_the_host": "Fd-3m", "series": ["Local modes of an interstitial O paired with another defect, in silicon", "Local modes of Se_Si–O_i in silicon, by charge", "Local modes of Se_Si–O_i(0) across hosts"], "method": "Every value is calculated by DFT, and not measured, in the plane-wave PAW program VASP 6.6.1, and is in the meta-GGA r²SCAN unless it's under another method's name. The cell has 216 sites, on the lattice of r²SCAN in our DFT code, with one mean-value k-point, a cutoff of 500 eV and the PAW files O_GW_new, Se_GW and Si. Each run began with a rough one in PBEsol. The form and spin that it starts from were the lowest at this charge in HSE06, in a search of many sites, shapes and spins in our DFT code, on an earlier build, in which this charge is stable for some Fermi levels. That leaves out states whose carrier spreads into the host's bands. Such a search misses a lower form in about 4% of cases. r²SCAN relaxed that start, and moved the light atom (O#1) by ±0.02 Å along three axes. The other force constants began as the perfect supercell's in r²SCAN, with guessed springs for new bonds. Those that a local mode needs were then calculated, by further moves along it, until at least 95% of it lay along calculated moves. That analysis is by our own code. To compare methods, r²SCAN, the screened hybrid HSE06 and the GGAs PBEsol and RPBE were each set to relax the defect in a cell of 64 sites with one k-point, and to move it there along the highest of those modes, up to three (only the highest of a degenerate set), allowing for a small change in their shape. All keep that one lattice. Each method's own would change its values. There is no dispersion term, spin–orbit coupling, temperature or zero-point expansion of the lattice.", "lab_check": "For modes of heavier atoms, r²SCAN passed a check against 45 measured lines in semiconductors, with none in an oxide. It found no mode for one. Its harmonic values of the rest were 2.0% off on average and 9% at worst, and its changes between defects in one host were 8% off, with the right sign in 269 of the 270 that were over 3%. HSE06 was about 2% off, and PBEsol and RPBE 3 to 4% too low. Over both H and heavier atoms, 45 isotope shifts were 4.6% off. Most of the measured lines were read in abstracts, reviews and tables, and no mode in a gap of the host's bands was among them.", "known_error": "In four defects in silicon, a 2×2×2 k-mesh changed the local modes in this cell by at most 1.3%. But it changed the two of H beside Pt by 6% and 25%, and H beside Ag didn't converge on it, so a defect with a deep level and a soft bond can be much further off. Harder PAW files at 950 eV changed 115 defects' modes by 0.5% on average and 7% at most. Moving every atom changed three defects' by at most 0.2%. A mode near a band's edge can count as local in one cell and not in another, and one can be missed if it's weakly localised, above all in a gap, or if it lies mostly on a displaced neighbour. Under 1,000 cm⁻¹ HSE06's values, which come from its forces, are now and then rough. ", "definitions": "A local mode here lies outside the perfect crystal's phonon bands (over 1% above their top, or in a gap and 2.5% clear of them), and has at least 30% of its kinetic energy on the light atoms and their neighbours. The defect's other atoms may have modes of their own, which are given apart, and only where they were calculated and lie over 2% above the bands. The point group is that of the atoms within about 3 Å of the defect, to 0.05 Å. Modes that it makes degenerate are given as one, at their mean, since the cell's shape and its k-points can split them, and can lower the point group too. Wavenumbers are harmonic unless they're called anharmonic, and are for each element's commonest isotope. Whether a mode shows in infrared absorption or Raman scattering isn't calculated. A light atom's force constants and own wavenumbers are with every other atom held, along its three principal axes, and aren't lines of a spectrum. Its quartiles are those of the wavenumbers among which its kinetic energy along that axis is shared once all atoms move. Inside the host's bands these are rough, since they rest mostly on the perfect crystal's force constants, and are no sharp lines. A small v is a vacancy.", "structure_in_r²SCAN": {"shape": "One O lies between the sites, with 2 Si at 1.61 to 1.63 Å. One Se lies on a 4-fold site of Si, with 4 Si at 2.43 to 2.63 Å and 1 O at 2.89 Å. Those two atoms are 2.89 Å apart. Of the host's other atoms, these have drawn apart: Si–Si from 2.36 to 3.15 Å.", "point_group": "Cs", "atoms_Å": {"O#1": "0.000 0.000 0.000", "Si#2": "-0.724 1.239 0.720", "Si#3": "1.054 -0.663 -1.057", "Se#4": "-2.031 -0.338 2.030"}, "largest_force_left_eV/Å": 0.01}, "electrons_in_r²SCAN": {"net_spin_μB": 0, "least_gap_within_one_spin_at_the_k_point_eV": 0.29, "energies_of_other_net_spins_above_it_unrelaxed_with_64_sites_and_one_k_point_eV": {"2 μB": 0.42}}, "top_of_the_host's_phonon_bands_in_r²SCAN": "519 cm⁻¹, from the force constants of a perfect cell of 216 sites.", "local_modes": [{"r²SCAN_wavenumber_cm⁻¹": 1108, "degeneracy": 1, "lies": "113% above the host's phonon bands", "motion": "O#1 moves to and fro between Si#2 and Si#3, lengthening one distance as it shortens the other: an asymmetric stretch.", "shares_of_its_kinetic_energy": {"O#1": 0.8, "Si#2": 0.12, "Si#3": 0.08}, "moves_for_a_longest_of_1": {"O#1": "0.56 -0.62 -0.56", "Si#2": "-0.13 0.23 0.13", "Si#3": "-0.15 0.09 0.15"}, "changes_of_bonds_with_those_moves": {"O#1–Si#2": 1.27, "O#1–Si#3": -1.21}, "direction_of_O#1's_move": "3° from a ⟨111⟩ direction", "isotopes_in_r²SCAN": [{"change": "¹⁸O in place of ¹⁶O at O#1", "wavenumber_cm⁻¹": 1058, "shift_cm⁻¹": -50.3}], "by_method_with_64_sites_and_one_k_point_cm⁻¹": {"r²SCAN": 1117, "HSE06": 1127, "PBEsol": 1064, "RPBE": 1060}, "methods'_range_as_%_of_their_mean": 6.2}, {"r²SCAN_wavenumber_cm⁻¹": 636, "degeneracy": 1, "lies": "22% above the host's phonon bands", "motion": "It's mostly a motion of other atoms, with under a tenth of its kinetic energy on O#1.", "shares_of_its_kinetic_energy": {"Si#3": 0.46, "Si#2": 0.43, "O#1": 0.09}, "moves_for_a_longest_of_1": {"O#1": "-0.30 -0.39 0.30", "Si#2": "-0.41 0.78 0.41", "Si#3": "0.65 -0.39 -0.65"}, "changes_of_bonds_with_those_moves": {"O#1–Si#2": 1.01, "O#1–Si#3": 1.22}, "isotopes_in_r²SCAN": [{"change": "¹⁸O in place of ¹⁶O at O#1", "wavenumber_cm⁻¹": 633, "shift_cm⁻¹": -3.0}], "by_method_with_64_sites_and_one_k_point_cm⁻¹": {"r²SCAN": 644, "HSE06": 648, "PBEsol": 622, "RPBE": 619}, "methods'_range_as_%_of_their_mean": 4.5}], "light_atoms_in_r²SCAN": [{"atom": "O#1", "neighbours_Å": {"Si#2": 1.606, "Si#3": 1.634}, "angle_between_them_°": 153, "principal_axes": [{"axis": "-0.56 0.61 0.56", "force_constant_eV/Å²": 58.3, "own_wavenumber_cm⁻¹": 996, "quartiles_cm⁻¹": [1110, 1110, 1110]}, {"axis": "-0.43 -0.79 0.44", "force_constant_eV/Å²": 4.18, "own_wavenumber_cm⁻¹": 266, "quartiles_cm⁻¹": [120, 200, 240]}, {"axis": "0.71 0.00 0.70", "force_constant_eV/Å²": 1.51, "own_wavenumber_cm⁻¹": 160, "quartiles_cm⁻¹": [70, 70, 210]}]}], "bonds_by_method_with_64_sites_and_one_k_point_Å": {"mean from O#1 to Si#2 and Si#3": {"r²SCAN": 1.618, "HSE06": 1.615, "PBEsol": 1.634, "RPBE": 1.637}}, "host_crystal": {"primitive_cell_Å": ["0.0000 2.7221 -2.7221", "-2.7221 -2.7221 0.0000", "0.0000 2.7221 2.7221"], "supercell_matrices": {"216 sites": [[-3, -6, -3], [-3, 0, 3], [-3, 0, -3]], "64 sites": [[-2, -4, -2], [-2, 0, 2], [-2, 0, -2]]}}, "run_times": ["r²SCAN relaxation, force constants and local modes, in VASP, in the main cell (217 atoms): 3,528 s on 32 vCPUs (Intel Xeon).", "r²SCAN relaxation and displacements, in VASP, in the small cell (65 atoms): 342 s on 16 vCPUs (AMD EPYC).", "HSE06 relaxation and displacements, in VASP, in the small cell (65 atoms): 492 s on 16 vCPUs (Intel Xeon).", "PBEsol relaxation and displacements, in VASP, in the small cell (65 atoms): 170 s on 16 vCPUs (AMD EPYC).", "RPBE relaxation and displacements, in VASP, in the small cell (65 atoms): 330 s on 16 vCPUs (AMD EPYC).", "r²SCAN single point at another spin, in VASP, in the small cell (65 atoms): 72 s on 16 vCPUs (AMD EPYC)."]}